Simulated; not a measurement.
{"formula": "LaO(NO3)", "space_group": "Pcca", "property": "dielectric response", "method": {"name": "r²SCAN perturbation theory for the field, and r²SCAN+rVV10 finite displacements for the vibrations, at 0 K", "program": "our DFT code", "known_error": "In our tests against measurements, in r²SCAN, electronic permittivities of main-group and closed-shell compounds were typically 4% too high (65 crystals), and static ones under 20 were 4% off (85, mostly measured at room temperature)."}, "notes": ["The indices and the reflectance, at normal incidence, hold well below the gap and above the vibrations, and the polarisability is by Clausius and Mossotti's relation. A single permittivity is a mean over directions, and the single index and the reflectance follow from the mean electronic permittivity. The principal indices are listed lowest first, and the birefringence is their spread.", "Tensors have x along a and y in the plane of a and b, and a Born tensor is that of the atom at its site's listed position, with a row for each direction of the field. An element's sites are numbered in the structure's order.", "The listed frequencies are harmonic, at Γ and transverse, with each degenerate set given once. Stability away from Γ wasn't calculated.", "The remaining notes are on the crystal's structure and ground state.", "Only estimates put some other structures of this formula higher, so one may still be lower. They rest partly on a stored DFT result in VASP's r²SCAN+rVV10, shifted by a fit to the scale of our DFT code's r²SCAN+rVV10, and partly on a structure that a learned potential relaxed, and DFT didn't.", "The gap in r²SCAN+rVV10 is typically 20 to 30% too narrow, by our tests."], "values": {"static_permittivity": 10.6, "electronic_permittivity": 3.47, "ionic_permittivity": 7.15, "refractive_index": 1.86, "principal_refractive_indices": [1.848, 1.856, 1.884], "birefringence": 0.037, "reflectance_below_the_gap": 0.091, "electronic_polarisability_Å3_per_formula_unit": 8.23, "static_permittivity_tensor": [[11.7, 0, 0], [0, 9.02, 0], [0, 0, 11.2]], "electronic_permittivity_tensor": [[3.41, 0, 0], [0, 3.55, 0], [0, 0, 3.44]], "born_charges_e": [{"site": "La", "mean": 4.13, "tensor": [[4.36, 0, 0.09], [0, 3.68, 0], [-0.34, 0, 4.37]]}, {"site": "N", "mean": 2.25, "tensor": [[1.64, 0, 1.58], [0, 3.38, 0], [1.61, 0, 1.72]]}, {"site": "O1", "mean": -0.99, "tensor": [[-0.39, 0, -0.25], [0, -2.18, 0], [-0.21, 0, -0.39]]}, {"site": "O2", "mean": -2.6, "tensor": [[-2.91, 0.21, 0], [0.15, -2.0, 0], [0, 0, -2.9]]}, {"site": "O3", "mean": -1.4, "tensor": [[-1.35, 0.65, -0.55], [0.57, -1.44, 0.57], [-0.54, 0.66, -1.39]]}], "infrared_active_frequencies_cm-1": [44, 74, 94, 120, 128, 142, 145, 175, 203, 204, 205, 208, 262, 263, 299, 341, 482, 699, 709, 714, 816, 817, 1068, 1239, 1240, 1564], "permittivity_that_each_adds": [0.01, 0.04, 0.43, 0.62, 0.0, 0.35, 1.34, 0.06, 0.21, 0.0, 0.32, 0.02, 0.03, 0.94, 1.53, 0.59, 0.33, 0.0, 0.0, 0.0, 0.01, 0.01, 0.02, 0.09, 0.09, 0.1], "other_optical_frequencies_cm-1": [57, 77, 117, 120, 121, 125, 128, 143, 155, 159, 162, 169, 177, 192, 196, 197, 214, 216, 233, 244, 250, 280, 301, 319, 427, 430, 532, 537, 693, 694, 694, 711, 716, 816, 817, 1061, 1062, 1073, 1237, 1239, 1540, 1541, 1590], "highest_polar_longitudinal_frequency_cm-1": 1635}, "structure": {"cell": {"a": 5.818, "b": 9.024, "c": 5.817}, "sites": [["La", "4c", 0, 0.1353, 0.25], ["N", "4c", 0, 0.6287, 0.25], ["O", "4c", 0, 0.4954, 0.25], ["O", "4d", 0.25, 0, 0.0107], ["O", "8f", 0.1303, 0.2965, 0.8835]], "relaxed_in": "r²SCAN+rVV10", "starting_structure": "a guess, made by putting other elements into another crystal's structure, and relaxing or resizing it with learned potentials"}, "ground_state": {"method": "r²SCAN+rVV10", "program": "our DFT code", "energy_above_hull_meV_per_atom": 0, "magnetic_order": "none"}, "notes_on_the_results": {"notes": ["Light that passes straight through the layers has indices of 1.848 and 1.856, which differ by 0.008.", "For a field straight across the layers the static permittivity is 9.02. Of the 7.15 that the ions add to the mean permittivity, 1.53 comes from the vibration at 299 cm⁻¹ (kinetic energy 88% O and 12% La), 1.34 from that at 145 cm⁻¹ (56% O, 30% La and 14% N) and 0.94 from that at 263 cm⁻¹ (94% O). The lowest vibration that adds 0.1 or more is at 94 cm⁻¹ (66% O, 23% La and 11% N), and adds 0.43. The polar vibrations' mean frequency, weighted by what each adds and taken over inverse squares, is 177 cm⁻¹. That leaves out those under 94 cm⁻¹, which together add only 0.05.", "The lowest optical vibration's kinetic energy is 85% O and 14% N, and the highest one's 66% N and 34% O.", "The structure's symmetry forbids piezoelectricity."]}, "run_times": {"this_property": ["Our DFT code, r²SCAN+rVV10 finite-difference Γ-point phonons with their ground state (24 atoms, 36 k-points): 87 s on 16 vCPUs (AMD EPYC).", "Our DFT code, r²SCAN DFPT permittivity and Born charges with their ground state (24 atoms, 36 k-points, further k-points of its own for the field's response): 18 s on 16 vCPUs (AMD EPYC).", "Together these used 28 vCPU-minutes."]}}